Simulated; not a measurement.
{"what": "One Ar atom of 15 eV hits bare Si(100), with buckled dimers (p(2×2)), after adding 10.2 Cl per nm², along the normal, as an ion from a plasma would", "aimed_at": "a point 0.1 Å from the highest atom, which is Cl", "series": "Other records change one of the energy, the projectile, the angle, the aim and the surface.", "method": "Born–Oppenheimer dynamics on r²SCAN forces from plane-wave PAW DFT in VASP, at a cutoff of 400 eV, with the PAW files Si_GW, H_GW, Cl_h and Ar_GW, the Γ point, Gaussian smearing of 0.08 eV and no dipole correction. Our script moved the atoms by velocity Verlet, with a varying time step. The slab was relaxed in r²SCAN, to forces of 0.03 eV/Å, and starts at rest, with no thermal or zero-point motion. The Ar arrives as a neutral atom with 15 eV far from the surface, and stands for an ion that has been neutralised on its way in. The atoms at the slab's back are on weak springs, with friction and a mass of at least 16 daltons, so that they take up the shock as a deep solid would. Atoms over 6.1 Å to the side of the first contact have a weaker friction, which takes up what would have spread sideways, unless the projectile has touched them or they're off their sites. Spin-polarised states are tried as atoms come loose. They're also tried every 70 steps while a bond is broken. From 590 fs on, up to 32 more trials come every four steps while a recoil of B, C, N, O, S, Se, Mo or W that has been torn from its bonds has no moment, or has come back with a high spin (when a lower one is tried), and up to 20 of them every ten steps while a bond is broken and there's no spin. A torn recoil counts as loose. If a trial's state is lower, and the atom or group that gains the moment is loose, that gets the difference back as motion, having been pulled back by too high a state. Otherwise the difference is lost. Whatever comes clear of the slab is taken out of the cell, and its energy is corrected for the rest of its way by calculating it and the slab apart. The run ends 60 fs after the last atom had 1 eV or was on its way out, or at a limit of time or steps. It goes on for up to 510 fs after the hardest collision while a halogen, or a projectile heavier than He, is driven in and most of the energy is potential, since it may then rebound. If a bond has changed, an atom other than H is over 2 Å from its place, or the slab has gained or lost an atom, it's then relaxed with its back held, which is a sudden quench. In the energy's account and the table of steps, what can't get away counts as it was when taken out.", "surface": "The slab was cut from the bulk crystal, with 7 atomic layers and an H-capped back. The lowest 2 layers and their H are held. The p(2×2) buckling stands in for the real face's closely related c(4×2). The modified layer is the lowest of 11,095 structures that a search on learned potentials tried, of which r²SCAN+rVV10 in our DFT code relaxed and ranked the best. It needn't be the form that a plasma leaves. For this impact it was repeated sideways, to 2 times the area and thickened by 2.7 Å of its crystal. The cell is Si₁₄₄Cl₂₄H₃₂, over 236 Å², and 15.7 Å thick. Here only 64 atoms count as its back, and the rest are free. Before the impact, as judged by distance, 24 of the cell's 24 Cl atoms are already bonded to the host (as 14 SiCl, 2 SiCl₂ and 2 SiCl₃).", "known_errors": "This is one trajectory, and no yield or mean. The first collision changes smoothly with the aim and the energy, but what leaves and what damage stays can change wholly with a shift of a few tenths of an Å, as a real surface's vibrations would bring. The surface is undamaged, where one under a plasma is soon disordered. The electrons stay in their ground state, so an ion's neutralisation energy and any heating of the electrons are left out. The usual cells' sizes and frictions were tested with the learned potential NEP89 and a ZBL repulsion, on 780 impacts of Ar at 25 to 75 eV on 13 surfaces, against cells of about 800 to 1,500 atoms, which for the amorphous ones were wider but no deeper. The projectile's fate was the same in 97%, and the energy that it kept differed by a mean 0.4% of the impact's. Where either cell lost an atom off its top, both lost as many in about 70%. The counts of broken bonds differed by 28% of their mean. This sort of impact hasn't been checked against measurements.", "depths": "Depths count down from the host's top, which is the highest atom of its own elements in the slab at rest, outside any loose molecule, and are negative above that. Bonds are judged by distance.", "first_atoms_near_the_line_of_flight_in_r²SCAN": [{"atom": "Cl", "depth_Å": -1.03, "off_the_line_by_Å": 0.1, "bonded_to": "1 Si", "its_shortest_bond_Å": 2.04, "Bader_charge_e": -0.72}, {"atom": "Si", "depth_Å": 0.0, "off_the_line_by_Å": 1.68, "bonded_to": "1 Si and 3 Cl", "its_shortest_bond_Å": 2.04, "Bader_charge_e": 2.1}, {"atom": "Si", "depth_Å": 2.31, "off_the_line_by_Å": 1.11, "bonded_to": "4 Si", "its_shortest_bond_Å": 2.34}, {"atom": "Si", "depth_Å": 2.83, "off_the_line_by_Å": 1.95, "bonded_to": "3 Si and 1 Cl", "its_shortest_bond_Å": 2.06, "Bader_charge_e": 0.69}], "outcome_in_r²SCAN": "The Ar is reflected, but lacks 0.01 eV along the normal to get away, and so would fall back, which wasn't followed. Nothing else leaves within 638 fs. Once relaxed, atoms of the slab that have moved by over 1 Å: 4 Si and 2 Cl (the deepest began 4.3 Å beneath the host's top). The furthest move is 4.87 Å. Bonds between its remaining atoms that are broken: 2 Si–Si and 1 Si–Cl. New ones: 1 Si–Si and 1 Si–Cl (2.08 to 2.45 Å).", "the_trajectory_in_r²SCAN": {"fs": 638, "steps": 229, "the_projectile's_greatest_depth_Å": -2.37, "its_closest_approaches_Å": {"Cl": 1.84, "Si": 3.03}, "falls_to_a_lower_electronic_state": ["0.04 eV at 164 fs", "0.01 eV at 377 fs"], "what_came_clear": [{"what": "Ar", "through": "the top", "clear_after_fs": 578, "lacks_along_the_normal_to_get_away_eV": 0.01, "kinetic_energy_sideways_eV": 0.02, "cost_of_the_rest_of_its_way_when_taken_out_eV": 0.02}], "greatest_kinetic_energy_of_one_of_the_slab's_atoms_eV": {"Si": {"in_the_trajectory": 1.18, "from_a_head-on_collision_of_two_free_atoms": 14.54}, "Cl": {"in_the_trajectory": 12.02, "from_a_head-on_collision_of_two_free_atoms": 14.95}}, "where_the_energy_is_at_the_end_eV": {"the_motion_of_all_that_left": 0.02, "the_motion_of_all_that_stayed": 2.96, "potential_energy": 6.85, "taken_up_by_friction": 5.01, "lost_in_changes_of_electronic_state": 0.04, "lost_by_the_total's_error": 0.11}, "some_steps": {"columns": ["fs", "the projectile's depth, Å", "its kinetic energy, eV", "its nearest atom, Å", "the slab's kinetic energy, eV", "the potential energy, eV"], "rows": [[1.3, -4.72, 15.01, "Cl 3.69", 0.0, -0.01], [8.9, -4.07, 14.9, "Cl 3.04", 0.0, 0.1], [16.7, -3.42, 13.74, "Cl 2.41", 0.03, 1.22], [25.3, -2.79, 7.22, "Cl 1.89", 1.4, 6.39], [27.5, -2.67, 4.92, "Cl 1.84", 2.7, 7.4], [66.9, -2.37, 0.02, "Cl 3.42", 8.03, 6.91], [107.2, -2.39, 0.01, "Cl 3.32", 4.35, 10.61], [149.2, -2.44, 0.02, "Cl 3.69", 5.29, 9.6], [233.2, -2.56, 0.02, "Cl 3.91", 5.18, 9.06], [359.2, -2.72, 0.02, "Cl 3.71", 3.85, 9.16], [485.2, -2.87, 0.03, "Cl 3.67", 4.17, 7.31], [569.2, -2.98, 0.02, "Cl 4.03", 3.29, 7.17], [611.2, null, null, null, 3.44, 6.61]]}}, "the_hardest_collision": {"about": "The step with the greatest force on the projectile, before anything had left. Its potential energy counts from the slab at rest and the projectile far away, and is a single point in each method on r²SCAN's structures. ", "fs": 27.5, "depth_Å": -2.67, "nearest_atom": "Cl", "distance_Å": 1.84, "r²SCAN_force_eV_per_Å": 20.5, "the_projectile's_kinetic_energy_eV": 4.92, "potential_energy_eV": {"r²SCAN": 7.4, "r²SCAN+rVV10": 7.32, "PBEsol": 6.83, "RPBE": 7.5}, "the_methods'_spread": "0.67 eV, which is 4% of the impact's energy"}, "afterwards": {"about": "The slab was relaxed in r²SCAN to forces of 0.06 eV/Å, which can leave a few tenths of an eV of strain. The lasting energy is that of this slab, and of each atom or group that was taken out, relaxed and at rest, over the untouched slab's and the free projectile's. The other methods' are single points on r²SCAN's structures. One k-point couples the damage to its periodic images, so each method's value includes +0.14 eV, by which a shifted 2×2 mesh changes r²SCAN's on the same structures.", "lasting_energy_eV (negative is downhill)": {"r²SCAN": 3.71, "r²SCAN+rVV10": 3.64, "PBEsol": 3.37, "RPBE": 3.84}, "methods_on_its_sign": "they agree", "starting_places_with_no_like_atom_within_1_Å": "4 Si and 2 Cl", "the_furthest_moves_of_over_1_Å": ["Cl from -0.09 -0.04 1.03 to -3.18 1.03 -2.58", "Cl from -3.20 0.36 -1.24 to -3.67 -1.16 -0.39", "Si from 1.63 -0.40 0.00 to 2.55 -1.42 -0.41", "Si from 0.31 1.93 -2.83 to -0.18 1.02 -2.12", "Si from -1.35 1.19 -4.27 to -0.46 1.88 -4.28", "Si from -2.54 -0.41 -3.03 to -2.97 -1.03 -2.31"]}, "starting_structure": {"about": "36 atoms at and beneath the first contact, relaxed in r²SCAN. All places are in Cartesian Å, with x and y from the aim, and z from the host's top. The line of flight crosses x = y = 0 at z = 1.02.", "cell": [[10.872, 10.872, 0.0], [-10.872, 10.872, 0.0], [0.0, 0.0, 29.7]], "r²SCAN_gap_on_these_k-points_eV": 1.4, "atoms": ["Cl -0.09 -0.04 1.03", "Cl 2.41 -2.17 0.64", "Cl 2.91 1.08 0.57", "Si 1.63 -0.40 0.00", "Cl -1.28 -2.74 -0.66", "Cl -0.28 2.85 -1.08", "Cl -5.37 -2.79 -1.07", "Cl 5.50 -2.79 -1.07", "Cl -2.89 5.18 -1.09", "Cl -2.89 -5.69 -1.09", "Cl 3.74 4.39 -1.21", "Cl -3.20 0.36 -1.24", "Cl 1.44 -4.33 -1.95", "Cl 1.44 6.54 -1.95", "Si 1.03 -0.41 -2.31", "Cl 4.10 0.75 -2.42", "Si -0.83 -1.95 -2.52", "Si 2.77 5.21 -2.82", "Si 2.77 -5.66 -2.82", "Si 0.31 1.93 -2.83", "Si -3.05 -4.90 -2.99", "Si -4.89 -3.35 -3.00", "Si -2.54 -0.41 -3.03", "Cl -4.79 2.92 -3.03", "Si -1.21 -3.87 -4.05", "Si 1.44 3.72 -4.06", "Si -1.35 1.19 -4.27", "Si -4.08 -1.56 -4.30", "Si -3.82 4.18 -4.34", "Si 1.97 -0.92 -4.39", "Si 3.70 0.70 -4.46", "Si 2.88 -2.82 -5.47", "Si 2.81 2.57 -5.58", "Si -2.57 2.67 -5.61", "Si 0.12 -0.08 -5.65", "Si -2.60 -2.80 -5.64"]}, "run_times": ["r²SCAN relaxation in VASP (200 atoms): 1,520 s on 32 vCPUs (AMD EPYC).", "single points of a free atom or molecule in VASP, in several spin states (r²SCAN) (1 atoms): 32 s on 16 vCPUs (AMD EPYC).", "a leg of a r²SCAN trajectory in VASP, 7 runs (201 atoms): 5,955 to 8,505 s each on 32 vCPUs (AMD EPYC, Intel Xeon).", "single points in VASP (r²SCAN, r²SCAN+rVV10, PBEsol, RPBE), 3 runs (200 to 201 atoms): 760 to 1,095 s each on 32 vCPUs (AMD EPYC).", "single points of a free atom or molecule in VASP, in several spin states (r²SCAN, r²SCAN+rVV10, PBEsol, RPBE) (1 atoms): 54 s on 16 vCPUs (AMD EPYC).", "r²SCAN relaxation in VASP, after an impact (200 atoms): 5,656 s on 32 vCPUs (AMD EPYC).", "single point in VASP (r²SCAN), 2 runs (200 atoms): 723 to 1,520 s each on 32 vCPUs (Intel Xeon).", "r²SCAN single point in VASP, with Bader's charges by critic2 (200 atoms): 354 s on 32 vCPUs (Intel Xeon)."]}